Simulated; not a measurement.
{"material": "Pnma PdGe(011) on R-3m RbDyO₂(0001)", "family": "metals on semiconductors and insulators", "design": {"substrate": "RbDyO2", "film": "PdGe", "fit": 1}, "method": "One abrupt interface between two stoichiometric slabs in vacuum, at 0 K, with the film strained to the substrate. Indices are on the axes of each space group's standard setting. Each crystal was relaxed beforehand in r²SCAN+rVV10 in VASP. The learned potential PET-MAD ranked its faces and endings, and with D3 chose the arrangement, and but for magnetic metals and some other magnets set the film's thinning and inner displacements and each slab's far face, which DFT holds as they are. r²SCAN+rVV10 in our DFT code (PAW, 480 eV, dipole correction) relaxed up to 6 Å on each side of the interface, and the same atoms of each slab alone, for up to three pairs of endings. The values are those of the pair with the highest work of separation less the cost of its two cuts, which is the potential's less what the bare slabs gain in DFT. Band edges are those of the unstrained bulk crystals in HSE06, plus any spin–orbit shift from r²SCAN in VASP, lined up by the atoms' potentials in each slab's middle, and followed to the interface along any field there.", "check_against_measurements": {"summary": "The barriers were compared with published measurements on 249 pairs, whatever face was measured and with a pair's two barriers related by its measured gap, and were 0.45 eV off for electrons and 0.53 for holes (root mean square), with the largest misses on wide gaps. Their differences between two substrates under one metal beat predicting none, though for electrons only narrowly without the gaps of over 5 eV, but those between two metals on one substrate didn't: they were 0.44 eV off against 0.38, though 70% of those measured at 0.2 eV or more had the right sign. The works were compared with those of 62 pairs, mostly from liquid drops on ceramics or glass and then raised by 28% (the median by which the solid metals' calculated surface energies exceed their liquids' measured surface tensions), and were 0.76 J/m² too high on average, most of all on nitrides, SiC and diamond, and their differences were worse than predicting none (1.04 against 0.54 J/m²). The dipole is unchecked. Where two metals' barriers were calculated to differ by 0.65 eV or more, the measured difference was typically a third of that, so a ranking of metals is the calculation's, and may not hold in real contacts. The 25 electron barriers that were calculated at 0.6 eV or less, with 1.5 eV or more for holes, were 0.5 eV too low on average. About a fifth of the library was added after this comparison: most of its magnets, ordered alloys and semimetals, every crystal of over 24 atoms, and those with Pr, Nd or a noble gas. Eleven electron barriers with those metals, seven of them Cr's, were then 0.77 eV off, or 0.43 without Cr on BN, which was 2.2 eV too low. Three more were stopped unfinished.", "properties": {"electron barrier": {"bar": "missed, with an error in a change of substrate of 0.63 eV, against a bar of 0.40 and 1.31 for predicting no change", "least_change_taken_as_resolved": "0.65 eV"}, "hole barrier": {"bar": "missed, with an error in a change of substrate of 0.80 eV, against a bar of 0.40 and 1.71 for predicting no change", "least_change_taken_as_resolved": "0.8 eV"}}, "failed": {"a barrier's change between two metals on one substrate": "an error of 0.44 eV, against a bar of 0.40 and 0.38 for predicting no change", "work of separation": "an error in a change of 1.04 J/m², against a bar of 0.45 and 0.54 for predicting no change"}}, "known_limit": "Against measurements of liquid metals on crystals with a gap, this method's works of separation did worse than predicting no change. They are those of ideal, clean faces, and can be many times the measured ones, above all on diamond, SiC and nitrides. Where our DFT code holds a lanthanide's 4f shell in the core, it uses pslibrary's PAW files with an added f projector. That projector was set by agreement with VASP, so a repeat in VASP isn't wholly independent.", "warnings": ["The 4f electrons of Dy are held in the core, as for a trivalent atom, by pslibrary's PAW files with an added f projector that was set by agreement with VASP.", "Nothing tests how far the two crystals would react in time, or whether this interface could be grown. Other faces, endings or oxygen contents can give very different values."], "caution": "Some of these results are doubtful; see the notes after them.", "substrate": {"formula": "RbDyO2", "space_group": "R-3m", "lattice_lengths_A": [3.466, 3.466, 19.428], "face": "(0001)", "cells_in_the_ending": 2, "outer_planes_before_relaxing": "Rb, O₂ at 2.1 Å", "on_the_relaxed_bare_face": "each element's outermost atom lies at a depth of 0.0 Å for Rb, 1.8 Å for O and 2.9 Å for Dy", "hse06_gap_eV": 5.04, "r2scan_rvv10_gap_without_spin_orbit_coupling_eV": 4.04, "spin_orbit_coupling_included": true, "bare_ionisation_energy_eV": 2.27, "bare_electron_affinity_eV": -2.76}, "film": {"formula": "PdGe", "space_group": "Pnma", "lattice_lengths_A": [5.766, 3.518, 6.301], "face": "(011)", "cells_in_the_ending": 1, "outer_planes_before_relaxing": "Ge₂, Pd₂ at 0.8 Å, Pd₂ at 1.2 Å, Ge₂ at 2.0 Å", "on_the_relaxed_bare_face": "each element's outermost atom lies at a depth of 0.0 Å for Ge and 0.9 Å for Pd", "note": "The lattice lengths are the unstrained crystal's, and the bare levels the strained film's.", "bare_work_function_eV": 4.71}, "fit": "1 cell of PdGe(011) on 4 of RbDyO₂(0001), with [100] along [1-100], in 41.6 Å² and 80 atoms; the film is strained by +4.1% and −3.9% in the plane and −0.4% along its normal", "values": {"electron_barrier_eV": 4.31, "hole_barrier_eV": 0.72, "work_of_separation_J_per_m2": 0.52, "shortest_distance_across_A": 3.57, "interface_dipole_eV": 3.16}, "standard_errors": {}, "definitions": {"electron_barrier_eV": "The substrate's conduction edge less the Fermi level.", "hole_barrier_eV": "The Fermi level less the substrate's valence edge.", "work_of_separation_J_per_m2": "The energy to part the interface into two relaxed slabs, with the film still strained.", "shortest_distance_across_A": "The shortest distance between an atom of the substrate and one of the film.", "interface_dipole_eV": "How far joining raises the film's levels against the substrate's, from where a common vacuum level puts them."}, "search": ["the learned potential PET-MAD, with D3's dispersion, relaxed 32 placings, and has a work of separation of 0.70 J/m² for this one", "RbDyO₂(0001) is made neutral by a partly filled outer plane, and ends, before relaxing and in 2 cells of its face, in Rb, O₂ at 2.1 Å", "PdGe ends, before relaxing and in one cell of its face, in Ge₂, Pd₂ at 0.8 Å, Pd₂ at 1.2 Å, Ge₂ at 2.0 Å", "the potential has no spin, and was given Y in place of Dy"], "other_endings": [], "bonding": "shortest distance across 3.57 Å (Ge–Rb, the film's atom first); contacts within 1.17 times their covalent radii and 0.7 Å of both atoms' shortest: Ge–Rb 9.6 per nm² at 3.57–3.92 Å, Pd–Rb 14.4 per nm² at 3.80–4.14 Å", "structure": {"cell_A": [[-5.2, -3.002, 0.0], [3.466, -6.004, 0.0], [0.0, 0.0, 46.08]], "symbols": "Rb O O Dy Dy O O Rb Rb O O Dy Dy O O Rb Rb O O Dy Dy O O Rb Rb O O Dy Dy O O Rb Rb O O Dy Dy O O Rb Rb O O Dy Dy O O Rb Ge Ge Pd Pd Pd Pd Ge Ge Ge Ge Pd Pd Pd Pd Ge Ge Ge Ge Pd Pd Pd Pd Ge Ge Ge Ge Pd Pd Pd Pd Ge Ge", "substrate_atoms": 48, "positions_from_the_learned_potential_A": [[-1.86, -3.08, 6.94], [-3.43, -3.98, 8.89], [-0.07, -4.04, 8.78], [0.01, -2.0, 9.87], [-0.02, -8.01, 10.02], [-1.71, -2.99, 11.14], [3.43, -6.02, 11.09], [-0.0, -4.0, 13.18], [-3.47, -4.0, 13.18], [-1.73, -5.0, 15.28], [-0.0, -2.0, 15.28], [-5.2, -3.0, 16.42], [-1.73, -3.0, 16.42], [-1.73, -1.0, 17.57], [-3.47, -4.0, 17.57], [-0.0, -2.0, 19.66], [-1.73, -5.0, 19.66], [-1.75, -3.01, 21.63], [-3.44, -5.99, 21.68], [-3.48, -4.0, 22.94], [1.74, -7.0, 22.81], [-0.04, -2.02, 23.88], [0.05, -7.97, 23.98], [-1.51, -2.86, 25.95], [-0.13, -6.08, 6.94], [-1.69, -6.98, 8.89], [1.66, -7.04, 8.78], [1.74, -5.0, 9.87], [-1.75, -5.01, 10.02], [0.02, -5.99, 11.14], [1.69, -3.02, 11.09], [-1.73, -1.0, 13.18], [-1.73, -7.0, 13.18], [-3.47, -2.0, 15.28], [1.73, -5.0, 15.28], [-3.47, -6.0, 16.42], [-0.0, -6.0, 16.42], [-0.0, -4.0, 17.57], [-1.73, -7.0, 17.57], [1.73, -5.0, 19.66], [-0.0, -8.01, 19.66], [-0.03, -6.01, 21.63], [-1.71, -8.98, 21.68], [-1.76, -7.01, 22.93], [0.0, -4.0, 22.81], [1.68, -5.03, 23.91], [-1.69, -4.96, 23.99], [-0.07, -6.03, 25.95], [0.24, -7.14, 39.14], [-0.7, -3.69, 39.14], [-1.68, -5.83, 38.27], [-0.88, -1.37, 38.27], [-3.01, -3.38, 37.99], [1.13, -4.99, 37.98], [-1.65, -8.23, 37.36], [1.19, -2.59, 37.36], [-0.44, -5.76, 36.16], [-1.56, -2.41, 36.16], [-2.51, -4.58, 35.37], [1.92, -6.02, 35.36], [-0.42, -8.09, 35.06], [0.45, -3.58, 35.06], [-2.41, -6.87, 34.21], [0.39, -1.25, 34.21], [-1.27, -4.35, 33.18], [1.1, -6.98, 33.18], [-3.28, -3.13, 32.33], [1.06, -4.63, 32.32], [-1.18, -6.63, 32.02], [-0.43, -2.2, 32.02], [-3.26, -5.46, 31.25], [3.06, -5.81, 31.24], [-2.02, -3.06, 30.01], [0.36, -5.69, 30.01], [-0.65, -7.9, 29.42], [0.4, -3.28, 29.43], [-1.99, -5.45, 29.16], [-1.04, -0.91, 29.15], [-3.94, -4.17, 28.18], [2.28, -4.58, 28.19]], "relaxed_positions_A": [[-1.86, -3.08, 6.94], [-3.43, -3.98, 8.89], [-0.07, -4.04, 8.78], [0.01, -2.0, 9.87], [-0.02, -8.01, 10.02], [-1.71, -2.99, 11.14], [3.43, -6.02, 11.09], [0.0, -4.0, 13.18], [-3.47, -4.0, 13.18], [-1.73, -5.0, 15.28], [0.0, -2.0, 15.28], [-5.2, -3.0, 16.42], [-1.73, -3.0, 16.42], [-1.73, -1.0, 17.57], [-3.47, -4.0, 17.57], [0.0, -2.0, 19.66], [-1.73, -5.0, 19.66], [-1.76, -3.02, 21.7], [-3.43, -5.99, 21.76], [-3.47, -4.01, 22.98], [1.74, -7.0, 22.83], [-0.04, -2.03, 23.91], [0.06, -7.98, 24.03], [-1.49, -2.87, 25.95], [-0.13, -6.08, 6.94], [-1.69, -6.98, 8.89], [1.66, -7.04, 8.78], [1.74, -5.0, 9.87], [-1.75, -5.01, 10.02], [0.02, -5.99, 11.14], [1.69, -3.02, 11.09], [-1.73, -1.0, 13.18], [-1.73, -7.0, 13.18], [-3.47, -2.0, 15.28], [1.73, -5.0, 15.28], [-3.47, -6.0, 16.42], [0.0, -6.0, 16.42], [0.0, -4.0, 17.57], [-1.73, -7.0, 17.57], [1.73, -5.0, 19.66], [0.0, -8.01, 19.66], [-0.03, -6.02, 21.7], [-1.71, -8.98, 21.76], [-1.75, -7.02, 22.96], [0.01, -4.0, 22.83], [1.67, -5.04, 23.95], [-1.67, -4.97, 24.02], [-0.05, -6.04, 25.95], [0.27, -7.18, 39.16], [-0.67, -3.72, 39.16], [-1.65, -5.87, 38.29], [-0.85, -1.4, 38.29], [-2.98, -3.41, 38.01], [1.16, -5.03, 38.01], [-1.63, -8.26, 37.38], [1.21, -2.62, 37.38], [-0.41, -5.8, 36.18], [-1.53, -2.44, 36.18], [-2.49, -4.62, 35.39], [1.95, -6.06, 35.39], [-0.4, -8.13, 35.08], [0.48, -3.62, 35.08], [-2.39, -6.9, 34.23], [0.41, -1.28, 34.23], [-1.25, -4.35, 33.19], [1.1, -7.0, 33.18], [-3.27, -3.16, 32.31], [1.08, -4.66, 32.31], [-1.18, -6.65, 32.03], [-0.41, -2.21, 32.03], [-3.26, -5.49, 31.26], [3.09, -5.82, 31.26], [-2.03, -3.03, 29.98], [0.35, -5.66, 29.98], [-0.65, -7.86, 29.37], [0.37, -3.26, 29.37], [-2.0, -5.43, 29.15], [-1.06, -0.88, 29.15], [-3.97, -4.17, 28.18], [2.3, -4.55, 28.18]], "largest_force_eV_per_A": 0.012}, "notes_on_the_results": {"warnings": ["Alone, the slab of RbDyO₂ has states deep in its gap, as a face that isn't fully reconstructed does. Its bare levels, the dipole and the work may therefore be far from a real surface's, and so may the line-up where the crystals hardly bond."]}, "run_times": ["structure search with the learned potential PET-MAD and D3 (80 atoms): 125 s on 16 vCPUs (AMD EPYC).", "r²SCAN+rVV10 potentials and edges of a bulk crystal in our DFT code (4 atoms): 6 s on 16 vCPUs (AMD EPYC).", "HSE06 band edges of a bulk crystal in our DFT code (4 atoms): 16 s on 16 vCPUs (AMD EPYC).", "r²SCAN+rVV10 relaxation of a slab in our DFT code, 2 runs (32 to 80 atoms): 68 to 248 s each on 16 vCPUs (AMD EPYC).", "r²SCAN+rVV10 single point of a slab in our DFT code, 3 runs (32 to 80 atoms): 34 to 306 s each on 16 vCPUs (AMD EPYC).", "r²SCAN+rVV10 relaxation of a slab in our DFT code (48 atoms): 105 s on 16 vCPUs (Intel Xeon)."]}